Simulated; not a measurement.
{"material": "Fm-3m YB₁₂(100) on I4/mmm Sr₂ZnN₂(001)", "family": "metals on semiconductors and insulators", "design": {"substrate": "Sr2ZnN2", "film": "YB12", "fit": 1}, "method": "One abrupt interface between two stoichiometric slabs in vacuum, at 0 K, with the film strained to the substrate. Indices are on the axes of each space group's standard setting. Each crystal was relaxed beforehand in r²SCAN+rVV10 in VASP. The learned potential PET-MAD ranked its faces and endings, and with D3 chose the arrangement, and but for magnetic metals and some other magnets set the film's thinning and inner displacements and each slab's far face, which DFT holds as they are. r²SCAN+rVV10 in our DFT code (PAW, 480 eV, dipole correction) relaxed up to 6 Å on each side of the interface, and the same atoms of each slab alone, for up to three pairs of endings. The values are those of the pair with the highest work of separation less the cost of its two cuts, which is the potential's less what the bare slabs gain in DFT. Band edges are those of the unstrained bulk crystals in HSE06, plus any spin–orbit shift from r²SCAN in VASP, lined up by the atoms' potentials in each slab's middle, and followed to the interface along any field there.", "check_against_measurements": {"summary": "The barriers were compared with published measurements on 249 pairs, whatever face was measured and with a pair's two barriers related by its measured gap, and were 0.45 eV off for electrons and 0.53 for holes (root mean square), with the largest misses on wide gaps. Their differences between two substrates under one metal beat predicting none, though for electrons only narrowly without the gaps of over 5 eV, but those between two metals on one substrate didn't: they were 0.44 eV off against 0.38, though 70% of those measured at 0.2 eV or more had the right sign. The works were compared with those of 62 pairs, mostly from liquid drops on ceramics or glass and then raised by 28% (the median by which the solid metals' calculated surface energies exceed their liquids' measured surface tensions), and were 0.76 J/m² too high on average, most of all on nitrides, SiC and diamond, and their differences were worse than predicting none (1.04 against 0.54 J/m²). The dipole is unchecked. Where two metals' barriers were calculated to differ by 0.65 eV or more, the measured difference was typically a third of that, so a ranking of metals is the calculation's, and may not hold in real contacts. The 25 electron barriers that were calculated at 0.6 eV or less, with 1.5 eV or more for holes, were 0.5 eV too low on average. About a fifth of the library was added after this comparison: most of its magnets, ordered alloys and semimetals, every crystal of over 24 atoms, and those with Pr, Nd or a noble gas. Eleven electron barriers with those metals, seven of them Cr's, were then 0.77 eV off, or 0.43 without Cr on BN, which was 2.2 eV too low. Three more were stopped unfinished.", "properties": {"electron barrier": {"bar": "missed, with an error in a change of substrate of 0.63 eV, against a bar of 0.40 and 1.31 for predicting no change", "least_change_taken_as_resolved": "0.65 eV"}, "hole barrier": {"bar": "missed, with an error in a change of substrate of 0.80 eV, against a bar of 0.40 and 1.71 for predicting no change", "least_change_taken_as_resolved": "0.8 eV"}}, "failed": {"a barrier's change between two metals on one substrate": "an error of 0.44 eV, against a bar of 0.40 and 0.38 for predicting no change", "work of separation": "an error in a change of 1.04 J/m², against a bar of 0.45 and 0.54 for predicting no change"}}, "known_limit": "Against measurements of liquid metals on crystals with a gap, this method's works of separation did worse than predicting no change. They are those of ideal, clean faces, and can be many times the measured ones, above all on diamond, SiC and nitrides. Our DFT code often warns that a k-mesh, which is shifted off Γ, lacks the crystal's symmetry. For 107 bulk crystals with that warning, the HSE06 gaps were within 0.1 eV of VASP's. Its effect on the slabs is untested.", "warnings": ["Nothing tests how far the two crystals would react in time, or whether this interface could be grown. Other faces, endings or oxygen contents can give very different values."], "caution": "Some of these results are doubtful; see the notes after them.", "substrate": {"formula": "Sr2ZnN2", "space_group": "I4/mmm", "lattice_lengths_A": [3.841, 3.841, 12.784], "face": "(001)", "cells_in_the_ending": 1, "outer_planes_before_relaxing": "SrN, Zn at 2.0 Å", "on_the_relaxed_bare_face": "each element's outermost atom lies at a depth of 0.0 Å for Sr, 0.2 Å for N and 2.1 Å for Zn", "hse06_gap_eV": 1.62, "r2scan_rvv10_gap_without_spin_orbit_coupling_eV": 1.08, "spin_orbit_coupling_included": true, "bare_ionisation_energy_eV": 2.22, "bare_electron_affinity_eV": 0.6}, "film": {"formula": "YB12", "space_group": "Fm-3m", "lattice_lengths_A": [7.488, 7.488, 7.488], "face": "(100)", "cells_in_the_ending": 1, "outer_planes_before_relaxing": "B₄, B₄ at 1.2 Å, YB₄ at 2.5 Å", "on_the_relaxed_bare_face": "each element's outermost atom lies at a depth of 0.0 Å for B and 2.5 Å for Y", "note": "The lattice lengths are the unstrained crystal's, and the bare levels the strained film's.", "bare_work_function_eV": 5.32}, "fit": "1 cell of YB₁₂(100) on 2 of Sr₂ZnN₂(001), with [01-1] along [1-10], in 29.5 Å² and 79 atoms; the film is strained by +2.6% and +2.6% in the plane and −1.2% along its normal", "values": {"electron_barrier_eV": 0.52, "hole_barrier_eV": 1.1, "work_of_separation_J_per_m2": 2.53, "shortest_distance_across_A": 1.43, "interface_dipole_eV": 4.21}, "standard_errors": {}, "definitions": {"electron_barrier_eV": "The substrate's conduction edge less the Fermi level.", "hole_barrier_eV": "The Fermi level less the substrate's valence edge.", "work_of_separation_J_per_m2": "The energy to part the interface into two relaxed slabs, with the film still strained.", "shortest_distance_across_A": "The shortest distance between an atom of the substrate and one of the film.", "interface_dipole_eV": "How far joining raises the film's levels against the substrate's, from where a common vacuum level puts them."}, "search": ["the learned potential PET-MAD, with D3's dispersion, relaxed 32 placings of 2 pairs of endings, and has a work of separation of 2.82 J/m² for this one", "Sr₂ZnN₂ ends, before relaxing and in one cell of its face, in SrN, Zn at 2.0 Å", "YB₁₂ ends, before relaxing and in one cell of its face, in B₄, B₄ at 1.2 Å, YB₄ at 2.5 Å"], "other_endings": [], "bonding": "shortest distance across 1.43 Å (B–N, the film's atom first); contacts within 1.17 times their covalent radii and 0.7 Å of both atoms' shortest: B–N 6.8 per nm² at 1.43 Å, B–Sr 13.6 per nm² at 2.54–2.98 Å", "structure": {"cell_A": [[3.841, 3.841, 0.0], [-3.841, 3.841, 0.0], [0.0, 0.0, 48.0]], "symbols": "Sr N Zn N Sr Sr N Zn N Sr Sr N Zn N Sr Sr N Zn N Sr Sr N Zn N Sr Sr N Zn N Sr Sr N Zn N Sr Sr N Zn N Sr Y B B B B B B B B B B B B Y B B B B B B B B B B B B Y B B B B B B B B B B B B", "substrate_atoms": 40, "positions_from_the_learned_potential_A": [[-3.84, 3.84, 6.67], [-1.92, 5.76, 6.96], [-1.92, 5.76, 8.78], [1.92, 1.92, 10.6], [3.84, 3.84, 10.78], [1.92, 1.92, 13.13], [-0.0, 7.68, 13.32], [3.84, 3.84, 15.15], [3.84, 3.84, 16.98], [1.92, 1.92, 17.17], [3.84, 3.84, 19.52], [1.92, 1.92, 19.72], [1.92, 1.92, 21.54], [1.92, 1.92, 23.37], [3.84, 3.84, 23.56], [1.92, 1.94, 25.88], [-3.83, 3.84, 26.12], [-3.73, 3.87, 27.91], [-3.8, 3.86, 29.75], [1.96, 2.09, 29.89], [0.01, 3.84, 6.67], [-1.92, 1.92, 6.96], [-1.92, 1.92, 8.78], [1.92, 5.76, 10.6], [-0.0, 3.84, 10.78], [1.92, 5.76, 13.13], [-0.0, 3.84, 13.32], [-0.0, 3.84, 15.15], [-0.0, 3.84, 16.98], [1.92, 5.76, 17.17], [-0.0, 3.84, 19.52], [1.92, 5.76, 19.72], [1.92, 5.76, 21.54], [1.92, 5.76, 23.37], [-0.0, 3.84, 23.56], [1.92, 5.75, 25.88], [-0.02, 3.84, 26.13], [-0.12, 3.81, 27.91], [-0.07, 3.85, 29.75], [1.88, 5.61, 29.9], [-1.94, 3.87, 41.33], [0.56, 5.22, 41.33], [-0.58, 6.36, 41.32], [0.55, 2.52, 41.32], [-0.6, 1.37, 41.33], [3.23, 3.87, 40.26], [0.58, 3.87, 40.27], [1.9, 2.53, 40.27], [1.9, 5.2, 40.26], [-3.23, 3.87, 38.99], [-0.64, 3.87, 38.99], [-1.94, 5.16, 39.0], [-1.94, 2.58, 38.99], [1.9, 3.87, 37.81], [0.59, 1.34, 37.77], [-0.63, 2.56, 37.77], [0.6, 6.4, 37.77], [-0.63, 5.18, 37.77], [-0.64, 3.87, 36.55], [-3.23, 3.87, 36.54], [-1.94, 2.57, 36.54], [-1.94, 5.16, 36.55], [0.59, 3.88, 35.3], [3.22, 3.86, 35.29], [1.9, 5.13, 35.29], [1.91, 2.61, 35.3], [-1.93, 3.87, 34.33], [0.58, 5.14, 34.0], [-0.62, 6.44, 34.0], [0.58, 2.6, 34.04], [-0.61, 1.29, 34.04], [2.86, 3.87, 32.49], [0.95, 3.88, 32.49], [1.87, 2.38, 32.82], [1.93, 5.36, 32.83], [-3.61, 4.0, 31.16], [-0.25, 3.72, 31.16], [-2.21, 4.64, 32.04], [-1.68, 3.11, 32.03]], "relaxed_positions_A": [[-3.84, 3.84, 6.67], [-1.92, 5.76, 6.96], [-1.92, 5.76, 8.78], [1.92, 1.92, 10.6], [3.84, 3.84, 10.78], [1.92, 1.92, 13.13], [0.0, 7.68, 13.32], [3.84, 3.84, 15.15], [3.84, 3.84, 16.98], [1.92, 1.92, 17.17], [3.84, 3.84, 19.52], [1.92, 1.92, 19.72], [1.92, 1.92, 21.54], [1.92, 1.92, 23.37], [3.84, 3.84, 23.56], [1.94, 1.93, 25.9], [-3.84, 3.8, 26.11], [-3.76, 4.04, 27.91], [-3.83, 3.82, 29.76], [1.97, 2.06, 29.84], [0.01, 3.84, 6.67], [-1.92, 1.92, 6.96], [-1.92, 1.92, 8.78], [1.92, 5.76, 10.6], [-0.0, 3.84, 10.78], [1.92, 5.76, 13.13], [0.0, 3.84, 13.32], [0.0, 3.84, 15.15], [0.0, 3.84, 16.98], [1.92, 5.76, 17.17], [0.0, 3.84, 19.52], [1.92, 5.76, 19.72], [1.92, 5.76, 21.54], [1.92, 5.76, 23.37], [0.0, 3.84, 23.56], [1.9, 5.75, 25.9], [-0.01, 3.89, 26.11], [-0.1, 3.66, 27.91], [-0.03, 3.88, 29.76], [1.86, 5.65, 29.85], [-1.94, 3.86, 41.33], [0.57, 5.21, 41.32], [-0.58, 6.36, 41.31], [0.56, 2.51, 41.31], [-0.59, 1.36, 41.32], [3.24, 3.86, 40.26], [0.58, 3.86, 40.26], [1.91, 2.53, 40.26], [1.91, 5.19, 40.26], [-3.23, 3.86, 38.99], [-0.64, 3.86, 38.99], [-1.93, 5.15, 38.99], [-1.93, 2.57, 38.99], [1.91, 3.86, 37.8], [0.6, 1.33, 37.76], [-0.62, 2.55, 37.76], [0.6, 6.39, 37.76], [-0.62, 5.17, 37.76], [-0.64, 3.86, 36.54], [-3.22, 3.86, 36.53], [-1.93, 2.57, 36.53], [-1.93, 5.16, 36.54], [0.59, 3.87, 35.28], [3.23, 3.85, 35.28], [1.9, 5.13, 35.3], [1.92, 2.6, 35.3], [-1.93, 3.86, 34.32], [0.59, 5.14, 33.99], [-0.61, 6.42, 33.99], [0.59, 2.58, 34.03], [-0.61, 1.3, 34.03], [2.87, 3.86, 32.51], [0.95, 3.87, 32.51], [1.88, 2.36, 32.8], [1.94, 5.37, 32.8], [-3.64, 4.03, 31.16], [-0.22, 3.69, 31.16], [-2.23, 4.62, 32.01], [-1.64, 3.1, 32.01]], "largest_force_eV_per_A": 0.049}, "notes_on_the_results": {"warnings": ["The slab of Sr₂ZnN₂ carries a field, by which its levels are put 0.31 eV lower at the interface than in its middle. The values are less sure for that.", "Alone, the slab of Sr₂ZnN₂ has states deep in its gap, as a face that isn't fully reconstructed does. Its bare levels, the dipole and the work may therefore be far from a real surface's, and so may the line-up where the crystals hardly bond."]}, "run_times": ["structure search with the learned potential PET-MAD and D3 (79 atoms): 195 s on 16 vCPUs (AMD EPYC).", "r²SCAN+rVV10 potentials and edges of a bulk crystal in our DFT code (5 atoms): 4 s on 16 vCPUs (AMD EPYC).", "HSE06 band edges of a bulk crystal in our DFT code (5 atoms): 6 s on 16 vCPUs (AMD EPYC).", "r²SCAN+rVV10 relaxation of a slab in our DFT code (79 atoms): 718 s on 16 vCPUs (AMD EPYC).", "r²SCAN+rVV10 single point of a slab in our DFT code (79 atoms): 708 s on 16 vCPUs (Intel Xeon).", "r²SCAN+rVV10 relaxation of a slab in our DFT code, 2 runs (39 to 40 atoms): 35 to 60 s each on 16 vCPUs (AMD EPYC).", "r²SCAN+rVV10 single point of a slab in our DFT code, 2 runs (39 to 40 atoms): 30 to 31 s each on 16 vCPUs (AMD EPYC, Intel Xeon)."]}